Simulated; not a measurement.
{"formula": "Bi3CmRu4O14", "space_group": "R-3m", "property": "magnetic ground state among collinear orders", "method": {"name": "r²SCAN", "program": "dft", "known_error": "On compounds of Ce, Yb and the actinides in our tests, it told rightly whether a magnet has a net moment or is an antiferromagnet in 29 of 41, and gave moments to 30 of 43 that have no magnetic order."}, "notes": ["The moments are spins alone, and a site's is that within a sphere whose radius is about 0.4 of its atom's shortest bond. That holds only a third to three quarters of a 4d or 5d ion's spin.", "A label such as Ru1 counts that element's sites, in the structure's order.", "The values with spin–orbit coupling rest on a further run, with no atom moved and the spins started along c. All the others leave it out.", "The polarisation is averaged over about 0.1 eV.", "Nearly all the compounds of Cm from which the hull is built are copies of like elements' compounds, so a missing competing phase is likelier than usual.", "Without a U, r²SCAN can turn an insulating oxide or halide with moments into a metal.", "The magnetic orders were compared without spin–orbit coupling, which is strong on Ru, and can change which is lowest.", "r²SCAN can give a metal moments that are too large, or that the real one lacks, and can choose the wrong order."], "caution": "Some of these results are doubtful; see the notes after them.", "structure": {"cell": {"a": 7.279, "c": 18.022}, "sites": [["Bi", "9d", 0.5, 0, 0.5], ["Cm", "3a", 0, 0, 0], ["Ru", "3b", 0, 0, 0.5], ["Ru", "9e", 0.5, 0, 0], ["O", "6c", 0, 0, 0.124], ["O", "18h", 0.1356, 0.8644, 0.6938], ["O", "18h", 0.1349, 0.8651, 0.4426]], "relaxed_in": "r²SCAN", "starting_structure": "a guess, made by putting other elements into another crystal's structure, with its cell estimated from like compounds, by learned potentials and a fit to DFT's volumes"}, "values": {"magnetic_order": "ferrimagnetic", "kind_of_order_is_decided_in_this_method": false, "net_moment_μB_per_formula_unit": 6.63, "magnetisation_T": 0.28, "site_moments_μB": {"Cm": 6.26, "Ru1": 0.95, "Ru2": [0.95, -1.05], "O2": [-0.01, -0.11], "O3": [0.11, 0.01]}, "spin_polarisation_at_fermi_level_percent": 24, "with_spin_orbit": {"sizes_of_spin_moments_μB": {"Cm": 6.07, "Ru": {"from": 0.89, "to": 1.01}}, "net_spin_moment_μB_per_formula_unit": 6.45}, "without_it_on_the_same_k_points": {"sizes_of_spin_moments_μB": {"Cm": 6.26, "Ru": 1.0}, "net_spin_moment_μB_per_formula_unit": 6.75}, "list_of_orders": [{"order": "the ground state's order (spins opposed in 2/3 of the Cm–Ru2 pairs at 3.64 Å, 2/3 of the Ru2–Ru2 pairs at 3.64 Å and 2/3 of the Ru1–Ru2 pairs at 3.67 Å)", "energy_meV_per_magnetic_atom": -26}, {"order": "spins opposed in 1/3 of the Cm–Ru2 pairs at 3.64 Å, 2/3 of the Ru2–Ru2 pairs at 3.64 Å and 2/3 of the Ru1–Ru2 pairs at 3.67 Å", "energy_meV_per_magnetic_atom": -24}, {"order": "spins opposed in 2/3 of the Cm–Ru2 pairs at 3.64 Å, 2/3 of the Ru2–Ru2 pairs at 3.64 Å and 1/3 of the Ru1–Ru2 pairs at 3.67 Å", "energy_meV_per_magnetic_atom": -3.1}, {"order": "spins opposed in all of the Cm–Ru2 pairs at 3.64 Å, none of the Ru2–Ru2 pairs at 3.64 Å and all of the Ru1–Ru2 pairs at 3.67 Å", "energy_meV_per_magnetic_atom": -2.3}, {"order": "spins opposed in none of the Cm–Ru2 pairs at 3.64 Å, none of the Ru2–Ru2 pairs at 3.64 Å and all of the Ru1–Ru2 pairs at 3.67 Å", "energy_meV_per_magnetic_atom": 0}, {"order": "Cm opposed to Ru (spins opposed in all of the Cm–Ru2 pairs at 3.64 Å, none of the Ru2–Ru2 pairs at 3.64 Å and none of the Ru1–Ru2 pairs at 3.67 Å)", "energy_meV_per_magnetic_atom": 49}]}, "ground_state": {"method": "r²SCAN", "program": "dft", "energy_above_hull_meV_per_atom": 8}, "notes_on_the_results": {"notes": ["By their coarse meshes of k-points, the list's energies can be several meV off.", "The magnetic order is undecided, since the lowest states are too close to rank with confidence. One of them has a net moment of 7.4 μB per formula unit, and the values are for another. Spins are opposed in 2/3 of the Cm–Ru2 pairs at 3.64 Å and in 2/3 of the Ru2–Ru2 pairs at 3.64 Å.", "This is the lowest state found from ten collinear starts. The list's distances and energies, per Cm or Ru atom, are from rougher runs with fewer k-points, on the structure relaxed from parallel spins. With the two compared states relaxed and with the full k-points, this state lies 26 meV per Cm or Ru atom below the state that parallel spins led to. Some spins of a parallel start turned over by themselves, so there is no relaxed parallel state to compare with. The list leaves out further states, from −3.0 up.", "In its magnetic order, a distortion shifts atoms by up to 0.02 Å, which is averaged out in the structure that is given."]}}